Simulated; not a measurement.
{"series": "Diffusion of Ti along grain boundaries of W (bcc)", "what_changes": "the boundary", "about": "These values are gathered from the members' own records, and the series may have further members that aren't given here. A pair of members is compared in the methods that have both. The methods disagree on it if two put it in opposite orders, each by more than any stated margin, and it's otherwise too close to tell if one is within that margin. Signs are counted likewise. A percentage is null where the mean size is within the margin. Agreement between methods doesn't show that they're right.", "quantities": [{"quantity": "activation energy in the easiest direction, in eV", "methods_and_checks": ["r²SCAN forms and saddles in the DFT code, from a learned potential's search, with the other methods as single points on those structures, scaled to their own lattices. They're at 0 K, with one defect in a small periodic cell. Each activation energy counts from the lowest state in its own cell, so a boundary that binds the mover can have a higher one than the crystal and still carry more. H, B, C, N and O were made to travel only as interstitials. This sort missed its lab check, of activation energies in metals. Differences between guests in one metal were off by 0.41 eV, or 148% of their measured size. Differences between metals' self-diffusion were off by 0.50 eV, or 54% of their measured size. Most guests' measurements are of the triple product, which includes segregation, and were compared with the route's top over the guest in the perfect crystal. The median of three of our higher-energy boundaries stood for a polycrystal. Each was taken in its easiest direction, though a real polycrystal needs the harder ones too."], "members": [{"member": "Σ3 (112)[1-10] symmetric tilt boundary", "r²SCAN": 4.85, "PBEsol": 4.68, "RPBE": 4.38}, {"member": "Σ3 (110) twist boundary", "r²SCAN": 4.46, "PBEsol": 4.4, "RPBE": 4.09}, {"member": "Σ5 (310)[001] symmetric tilt boundary", "r²SCAN": 3.91, "PBEsol": 3.66, "RPBE": 3.63}, {"member": "Σ13 (510)[001] symmetric tilt boundary", "r²SCAN": 3.55, "PBEsol": 3.38, "RPBE": 3.29}, {"member": "Σ7 (321)[-111] symmetric tilt boundary", "r²SCAN": 2.84, "PBEsol": 2.69, "RPBE": 2.73}, {"member": "Σ13 (431)[-111] symmetric tilt boundary", "r²SCAN": 3.83, "PBEsol": 3.66, "RPBE": 3.54}, {"member": "Σ11 (332)[1-10] symmetric tilt boundary", "r²SCAN": 3.79, "PBEsol": 3.61, "RPBE": 3.54}, {"member": "Σ3 (111)[1-10] symmetric tilt boundary", "r²SCAN": 2.46, "PBEsol": 2.27, "RPBE": 2.24}, {"member": "Σ11 (113)[1-10] symmetric tilt boundary", "r²SCAN": 3.35, "PBEsol": 3.18, "RPBE": 3.22}, {"member": "Σ9 (114)[1-10] symmetric tilt boundary", "r²SCAN": 3.17, "PBEsol": 2.95, "RPBE": 3.03}, {"member": "Σ19 (116)[1-10] symmetric tilt boundary", "r²SCAN": 2.35, "PBEsol": 2.11, "RPBE": 2.19}, {"member": "Σ17 (530)[001] symmetric tilt boundary", "r²SCAN": 3.34, "PBEsol": 3.19, "RPBE": 3.13}, {"member": "Σ5 (210)[001] symmetric tilt boundary", "note": "For Ti in place of W, with one W vacancy, at the boundary: in this narrow cell it can travel through its periodic image, by a closed row of displaced atoms or by leaving a part of itself behind, which is no lone defect's route. Such forms, and the hops whose proposed paths do so, were set aside. For Ti as an interstitial, or on a site beside an interstitial W atom, at the boundary: in this narrow cell it can travel through its periodic image, by a closed row of displaced atoms or by leaving a part of itself behind, which is no lone defect's route. Such forms, and the hops whose proposed paths do so, were set aside. ", "r²SCAN": 3.0, "PBEsol": 2.96, "RPBE": 2.96}, {"member": "Σ5 (001) twist boundary", "r²SCAN": 4.11, "PBEsol": 4.02, "RPBE": 3.79}], "agreement": {"margin": 0.05, "all methods": {"on_each_member's_sign": {"agree": 14, "disagree": 0}, "on_each_pair's_order": {"agree": 85, "disagree": 0, "too_close_to_tell": 6}}, "PBEsol against r²SCAN": {"on_each_member's_sign": {"agree": 14, "disagree": 0}, "on_each_pair's_order": {"agree": 86, "disagree": 0, "too_close_to_tell": 5}, "mean_difference": -0.161, "mean_absolute_difference_as_percent_of_the_mean_size": 4.6, "mean_absolute_difference_in_changes_between_members_as_percent_of_their_mean_size": 8.2}, "RPBE against r²SCAN": {"on_each_member's_sign": {"agree": 14, "disagree": 0}, "on_each_pair's_order": {"agree": 88, "disagree": 0, "too_close_to_tell": 3}, "mean_difference": -0.232, "mean_absolute_difference_as_percent_of_the_mean_size": 6.6, "mean_absolute_difference_in_changes_between_members_as_percent_of_their_mean_size": 15.5}}}, {"quantity": "segregation energy of the lowest state, in eV (negative where it's bound)", "methods_and_checks": ["r²SCAN forms and saddles in the DFT code, from a learned potential's search, with the other methods as single points on those structures, scaled to their own lattices. They're at 0 K, with one defect in a small periodic cell. Each activation energy counts from the lowest state in its own cell, so a boundary that binds the mover can have a higher one than the crystal and still carry more. H, B, C, N and O were made to travel only as interstitials. This sort missed its lab check, of activation energies in metals. Differences between guests in one metal were off by 0.41 eV, or 148% of their measured size. Differences between metals' self-diffusion were off by 0.50 eV, or 54% of their measured size. Most guests' measurements are of the triple product, which includes segregation, and were compared with the route's top over the guest in the perfect crystal. The median of three of our higher-energy boundaries stood for a polycrystal. Each was taken in its easiest direction, though a real polycrystal needs the harder ones too."], "members": [{"member": "Σ3 (112)[1-10] symmetric tilt boundary", "r²SCAN": 0.14, "PBEsol": 0.14, "RPBE": 0.14}, {"member": "Σ3 (110) twist boundary", "r²SCAN": 0.17, "PBEsol": 0.16, "RPBE": 0.16}, {"member": "Σ5 (310)[001] symmetric tilt boundary", "r²SCAN": 0.08, "PBEsol": 0.09, "RPBE": 0.09}, {"member": "Σ13 (510)[001] symmetric tilt boundary", "r²SCAN": -0.23, "PBEsol": -0.14, "RPBE": -0.22}, {"member": "Σ7 (321)[-111] symmetric tilt boundary", "r²SCAN": -0.04, "PBEsol": 0.03, "RPBE": -0.02}, {"member": "Σ13 (431)[-111] symmetric tilt boundary", "r²SCAN": -0.14, "PBEsol": -0.07, "RPBE": -0.12}, {"member": "Σ11 (332)[1-10] symmetric tilt boundary", "r²SCAN": 0.01, "PBEsol": 0.07, "RPBE": 0.02}, {"member": "Σ3 (111)[1-10] symmetric tilt boundary", "r²SCAN": 0.07, "PBEsol": 0.18, "RPBE": 0.11}, {"member": "Σ11 (113)[1-10] symmetric tilt boundary", "r²SCAN": -0.57, "PBEsol": -0.41, "RPBE": -0.51}, {"member": "Σ9 (114)[1-10] symmetric tilt boundary", "r²SCAN": -0.48, "PBEsol": -0.37, "RPBE": -0.44}, {"member": "Σ19 (116)[1-10] symmetric tilt boundary", "r²SCAN": -0.34, "PBEsol": -0.26, "RPBE": -0.32}, {"member": "Σ17 (530)[001] symmetric tilt boundary", "r²SCAN": -0.01, "PBEsol": 0.09, "RPBE": 0.01}, {"member": "Σ5 (210)[001] symmetric tilt boundary", "note": "For Ti in place of W, with one W vacancy, at the boundary: in this narrow cell it can travel through its periodic image, by a closed row of displaced atoms or by leaving a part of itself behind, which is no lone defect's route. Such forms, and the hops whose proposed paths do so, were set aside. For Ti as an interstitial, or on a site beside an interstitial W atom, at the boundary: in this narrow cell it can travel through its periodic image, by a closed row of displaced atoms or by leaving a part of itself behind, which is no lone defect's route. Such forms, and the hops whose proposed paths do so, were set aside. ", "r²SCAN": -0.09, "PBEsol": 0.0, "RPBE": -0.06}, {"member": "Σ5 (001) twist boundary", "r²SCAN": -0.04, "PBEsol": 0.07, "RPBE": 0.0}], "agreement": {"margin": 0.05, "all methods": {"on_each_member's_sign": {"agree": 9, "disagree": 0, "too_close_to_tell": 5}, "on_each_pair's_order": {"agree": 72, "disagree": 0, "too_close_to_tell": 19}}, "PBEsol against r²SCAN": {"on_each_member's_sign": {"agree": 9, "disagree": 0, "too_close_to_tell": 5}, "on_each_pair's_order": {"agree": 72, "disagree": 0, "too_close_to_tell": 19}, "mean_difference": 0.075, "mean_absolute_difference_as_percent_of_the_mean_size": 44.4, "mean_absolute_difference_in_changes_between_members_as_percent_of_their_mean_size": 21.0}, "RPBE against r²SCAN": {"on_each_member's_sign": {"agree": 10, "disagree": 0, "too_close_to_tell": 4}, "on_each_pair's_order": {"agree": 77, "disagree": 0, "too_close_to_tell": 14}, "mean_difference": 0.0221, "mean_absolute_difference_as_percent_of_the_mean_size": 13.7, "mean_absolute_difference_in_changes_between_members_as_percent_of_their_mean_size": 8.3}}}, {"quantity": "activation energy in the easiest direction less the perfect crystal's, in eV", "methods_and_checks": ["r²SCAN forms and saddles in the DFT code, from a learned potential's search, with the other methods as single points on those structures, scaled to their own lattices. They're at 0 K, with one defect in a small periodic cell. Each activation energy counts from the lowest state in its own cell, so a boundary that binds the mover can have a higher one than the crystal and still carry more. H, B, C, N and O were made to travel only as interstitials. This sort missed its lab check, of activation energies in metals. Differences between guests in one metal were off by 0.41 eV, or 148% of their measured size. Differences between metals' self-diffusion were off by 0.50 eV, or 54% of their measured size. Most guests' measurements are of the triple product, which includes segregation, and were compared with the route's top over the guest in the perfect crystal. The median of three of our higher-energy boundaries stood for a polycrystal. Each was taken in its easiest direction, though a real polycrystal needs the harder ones too."], "members": [{"member": "Σ3 (112)[1-10] symmetric tilt boundary", "r²SCAN": -0.72, "PBEsol": -0.61, "RPBE": -0.6}, {"member": "Σ3 (110) twist boundary", "r²SCAN": -1.11, "PBEsol": -0.89, "RPBE": -0.89}, {"member": "Σ5 (310)[001] symmetric tilt boundary", "r²SCAN": -1.67, "PBEsol": -1.63, "RPBE": -1.35}, {"member": "Σ13 (510)[001] symmetric tilt boundary", "r²SCAN": -2.03, "PBEsol": -1.91, "RPBE": -1.69}, {"member": "Σ7 (321)[-111] symmetric tilt boundary", "r²SCAN": -2.73, "PBEsol": -2.6, "RPBE": -2.25}, {"member": "Σ13 (431)[-111] symmetric tilt boundary", "r²SCAN": -1.75, "PBEsol": -1.63, "RPBE": -1.44}, {"member": "Σ11 (332)[1-10] symmetric tilt boundary", "r²SCAN": -1.78, "PBEsol": -1.68, "RPBE": -1.44}, {"member": "Σ3 (111)[1-10] symmetric tilt boundary", "r²SCAN": -3.12, "PBEsol": -3.02, "RPBE": -2.74}, {"member": "Σ11 (113)[1-10] symmetric tilt boundary", "r²SCAN": -2.22, "PBEsol": -2.11, "RPBE": -1.76}, {"member": "Σ9 (114)[1-10] symmetric tilt boundary", "r²SCAN": -2.4, "PBEsol": -2.34, "RPBE": -1.94}, {"member": "Σ19 (116)[1-10] symmetric tilt boundary", "r²SCAN": -3.22, "PBEsol": -3.18, "RPBE": -2.79}, {"member": "Σ17 (530)[001] symmetric tilt boundary", "r²SCAN": -2.23, "PBEsol": -2.1, "RPBE": -1.85}, {"member": "Σ5 (210)[001] symmetric tilt boundary", "note": "For Ti in place of W, with one W vacancy, at the boundary: in this narrow cell it can travel through its periodic image, by a closed row of displaced atoms or by leaving a part of itself behind, which is no lone defect's route. Such forms, and the hops whose proposed paths do so, were set aside. For Ti as an interstitial, or on a site beside an interstitial W atom, at the boundary: in this narrow cell it can travel through its periodic image, by a closed row of displaced atoms or by leaving a part of itself behind, which is no lone defect's route. Such forms, and the hops whose proposed paths do so, were set aside. ", "r²SCAN": -2.58, "PBEsol": -2.33, "RPBE": -2.02}, {"member": "Σ5 (001) twist boundary", "r²SCAN": -1.47, "PBEsol": -1.26, "RPBE": -1.19}], "agreement": {"margin": 0.05, "all methods": {"on_each_member's_sign": {"agree": 14, "disagree": 0}, "on_each_pair's_order": {"agree": 85, "disagree": 0, "too_close_to_tell": 6}}, "PBEsol against r²SCAN": {"on_each_member's_sign": {"agree": 14, "disagree": 0}, "on_each_pair's_order": {"agree": 86, "disagree": 0, "too_close_to_tell": 5}, "mean_difference": 0.124, "mean_absolute_difference_as_percent_of_the_mean_size": 6.0, "mean_absolute_difference_in_changes_between_members_as_percent_of_their_mean_size": 8.4}, "RPBE against r²SCAN": {"on_each_member's_sign": {"agree": 14, "disagree": 0}, "on_each_pair's_order": {"agree": 88, "disagree": 0, "too_close_to_tell": 3}, "mean_difference": 0.363, "mean_absolute_difference_as_percent_of_the_mean_size": 17.5, "mean_absolute_difference_in_changes_between_members_as_percent_of_their_mean_size": 15.5}}}, {"quantity": "activation energy of that mover's dilute flux in the easiest direction less the perfect crystal's, in eV (with the segregation energy counted)", "methods_and_checks": ["r²SCAN forms and saddles in the DFT code, from a learned potential's search, with the other methods as single points on those structures, scaled to their own lattices. They're at 0 K, with one defect in a small periodic cell. Each activation energy counts from the lowest state in its own cell, so a boundary that binds the mover can have a higher one than the crystal and still carry more. H, B, C, N and O were made to travel only as interstitials. This sort missed its lab check, of activation energies in metals. Differences between guests in one metal were off by 0.41 eV, or 148% of their measured size. Differences between metals' self-diffusion were off by 0.50 eV, or 54% of their measured size. Most guests' measurements are of the triple product, which includes segregation, and were compared with the route's top over the guest in the perfect crystal. The median of three of our higher-energy boundaries stood for a polycrystal. Each was taken in its easiest direction, though a real polycrystal needs the harder ones too."], "members": [{"member": "Σ3 (112)[1-10] symmetric tilt boundary", "r²SCAN": -0.58, "PBEsol": -0.47, "RPBE": -0.45}, {"member": "Σ3 (110) twist boundary", "r²SCAN": -0.95, "PBEsol": -0.73, "RPBE": -0.72}, {"member": "Σ5 (310)[001] symmetric tilt boundary", "r²SCAN": -1.58, "PBEsol": -1.54, "RPBE": -1.26}, {"member": "Σ13 (510)[001] symmetric tilt boundary", "r²SCAN": -2.25, "PBEsol": -2.04, "RPBE": -1.91}, {"member": "Σ7 (321)[-111] symmetric tilt boundary", "r²SCAN": -2.77, "PBEsol": -2.58, "RPBE": -2.27}, {"member": "Σ13 (431)[-111] symmetric tilt boundary", "r²SCAN": -1.89, "PBEsol": -1.7, "RPBE": -1.56}, {"member": "Σ11 (332)[1-10] symmetric tilt boundary", "r²SCAN": -1.77, "PBEsol": -1.61, "RPBE": -1.42}, {"member": "Σ3 (111)[1-10] symmetric tilt boundary", "r²SCAN": -3.05, "PBEsol": -2.84, "RPBE": -2.63}, {"member": "Σ11 (113)[1-10] symmetric tilt boundary", "r²SCAN": -2.79, "PBEsol": -2.52, "RPBE": -2.27}, {"member": "Σ9 (114)[1-10] symmetric tilt boundary", "r²SCAN": -2.88, "PBEsol": -2.71, "RPBE": -2.39}, {"member": "Σ19 (116)[1-10] symmetric tilt boundary", "r²SCAN": -3.56, "PBEsol": -3.44, "RPBE": -3.11}, {"member": "Σ17 (530)[001] symmetric tilt boundary", "r²SCAN": -2.24, "PBEsol": -2.01, "RPBE": -1.84}, {"member": "Σ5 (210)[001] symmetric tilt boundary", "note": "For Ti in place of W, with one W vacancy, at the boundary: in this narrow cell it can travel through its periodic image, by a closed row of displaced atoms or by leaving a part of itself behind, which is no lone defect's route. Such forms, and the hops whose proposed paths do so, were set aside. For Ti as an interstitial, or on a site beside an interstitial W atom, at the boundary: in this narrow cell it can travel through its periodic image, by a closed row of displaced atoms or by leaving a part of itself behind, which is no lone defect's route. Such forms, and the hops whose proposed paths do so, were set aside. ", "r²SCAN": -2.66, "PBEsol": -2.33, "RPBE": -2.08}, {"member": "Σ5 (001) twist boundary", "r²SCAN": -1.5, "PBEsol": -1.2, "RPBE": -1.19}], "agreement": {"margin": 0.05, "all methods": {"on_each_member's_sign": {"agree": 14, "disagree": 0}, "on_each_pair's_order": {"agree": 89, "disagree": 0, "too_close_to_tell": 2}}, "PBEsol against r²SCAN": {"on_each_member's_sign": {"agree": 14, "disagree": 0}, "on_each_pair's_order": {"agree": 89, "disagree": 0, "too_close_to_tell": 2}, "mean_difference": 0.196, "mean_absolute_difference_as_percent_of_the_mean_size": 9.0, "mean_absolute_difference_in_changes_between_members_as_percent_of_their_mean_size": 8.9}, "RPBE against r²SCAN": {"on_each_member's_sign": {"agree": 14, "disagree": 0}, "on_each_pair's_order": {"agree": 89, "disagree": 0, "too_close_to_tell": 2}, "mean_difference": 0.384, "mean_absolute_difference_as_percent_of_the_mean_size": 17.6, "mean_absolute_difference_in_changes_between_members_as_percent_of_their_mean_size": 14.2}}}]}